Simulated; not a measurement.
{"formula": "Fr2RbZrOF5", "space_group": "I4mm", "property": "effective masses", "method": {"name": "r²SCAN without spin–orbit coupling or phonons, as the bare bands' conductivity masses, averaged over each edge's carriers at 300 K", "program": "The DFT code and BoltzTraP2 26.3.1"}, "notes": ["A carrier's mass is the harmonic mean over directions.", "The distance to the next band is the least at one k-point, among the states within 0.1 eV of the edge.", "Spin–orbit coupling on its heavy atoms can change the masses markedly.", "Coordinates of k are in the reciprocal axes of the conventional cell.", "The remaining notes are on the crystal's structure and ground state.", "Nearly all the compounds of Fr from which the hull is built are copies of like elements' compounds, so a missing competing phase is likelier than usual.", "The gap of a halide in r²SCAN is typically 25 to 35% too narrow, by our tests."], "caution": "Some of these results are doubtful; see the notes after them.", "values": {"electron_mass_mₑ": 0.43, "electron_masses_by_direction_mₑ": {"in the ab plane": 0.46, "along c": 0.39}, "electron_density_of_states_mass_mₑ": 0.43, "effective_density_of_conduction_states_at_300_K_per_cm3": 7e+18, "conduction_bottom_at": "Γ", "distance_to_the_next_conduction_band_eV": 0.44, "hole_mass_mₑ": 5.4, "hole_masses_by_direction_mₑ": {"in the ab plane": 6.1, "along c": 4.3}, "hole_density_of_states_mass_mₑ": 29, "effective_density_of_valence_states_at_300_K_per_cm3": 3.9e+21, "valence_top_at": "zone-boundary point k = (0, 0, 1)", "distance_to_the_next_valence_band_eV": 0.0}, "structure": {"cell": {"a": 6.741, "c": 9.611}, "sites": [["Fr", "4b", 0, 0.5, 0], ["Rb", "2a", 0, 0, 0.244], ["Zr", "2a", 0, 0, 0.7612], ["O", "2a", 0, 0, 0.9551], ["F", "2a", 0, 0, 0.5308], ["F", "8c", 0.216, 0.216, 0.7368]], "relaxed_in": "r²SCAN", "starting_structure": "a guess, made by putting other elements into another crystal's structure, with its cell estimated from like compounds, by learned potentials and a fit to DFT's volumes"}, "ground_state": {"method": "r²SCAN", "program": "dft", "energy_above_hull_meV_per_atom": 0, "magnetic_order": "none"}, "notes_on_the_results": {"notes": ["Two bands meet at the valence top, to within 5 meV."], "on_the_method": {"known_error": "We have no test on bands as narrow as its holes', whose masses depend strongly on the functional, and whose real carriers often hop as small polarons, while in our tests the electrons' masses of 12 semiconductors were 8% off HSE06's."}}, "run_times": {"this_property": ["r²SCAN single point with band energies, 3 runs (10 atoms, 75 k-points): from 15 s (bands at 1 k-point) to 35 s (bands at 29 k-points) on 4 vCPUs (Intel Xeon), summing to 85 s.", "r²SCAN single point with band energies, 4 runs (10 atoms, 75 k-points): from 11 s (bands at 165 k-points) to 17 s (bands at 320 k-points) on 16 vCPUs (AMD EPYC), summing to 57 s.", "BoltzTraP2, band interpolation and Boltzmann transport (10 atoms, 4 bands, 447 irreducible k-points): 11 s on 4 vCPUs (Intel Xeon).", "Together these used 22 vCPU-minutes."]}}